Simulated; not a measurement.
{"formula": "CsKPbO3", "space_group": "C2/c", "property": "effective masses", "method": {"name": "r²SCAN without spin–orbit coupling or phonons, as the bare bands' conductivity masses, averaged over each edge's carriers at 300 K", "program": "The DFT code and BoltzTraP2 26.3.1", "known_error": "We have no test on bands as narrow as its holes', whose masses depend strongly on the functional, and whose real carriers often hop as small polarons, while in our tests the electrons' masses of 12 semiconductors were 8% off HSE06's."}, "notes": ["A carrier's mass is the harmonic mean over directions.", "The distance to the next band is the least at one k-point, among the states within 0.1 eV of the edge.", "The remaining notes are on the crystal's structure and ground state.", "The gap in r²SCAN is typically 20 to 30% too narrow, by our tests."], "caution": "The crystal's structure or ground state is in some doubt; see the notes after the results.", "values": {"electron_mass_mₑ": 0.55, "electron_masses_by_direction_mₑ": {"along c": 0.44, "along b": 0.6, "normal to the bc plane": 0.65}, "electron_density_of_states_mass_mₑ": 0.54, "effective_density_of_conduction_states_at_300_K_per_cm3": 9.9e+18, "conduction_bottom_at": "Γ", "distance_to_the_next_conduction_band_eV": 1.89, "hole_mass_mₑ": 3.1, "hole_masses_by_direction_mₑ": {"along c": 1.1, "normal to the bc plane": 33, "along b": 39}, "hole_density_of_states_mass_mₑ": 11, "effective_density_of_valence_states_at_300_K_per_cm3": 8.6e+20, "valence_top_at": "Γ", "distance_to_the_next_valence_band_eV": 0.0}, "structure": {"cell": {"a": 6.503, "b": 12.722, "c": 6.103, "beta": 100.03}, "sites": [["Cs", "4e", 0, 0.243, 0.25], ["K", "4e", 0, 0.9165, 0.25], ["Pb", "4e", 0, 0.5544, 0.25], ["O", "4e", 0, 0.7145, 0.25], ["O", "8f", 0.2074, 0.4661, 0.4921]], "relaxed_in": "r²SCAN", "starting_structure": "a guess, made by putting other elements into another crystal's structure, and relaxing or resizing it with learned potentials"}, "ground_state": {"method": "r²SCAN", "program": "dft", "energy_above_hull_meV_per_atom": 0, "magnetic_order": "none"}, "notes_on_the_results": {"notes": ["The remaining notes are on the crystal's structure and ground state.", "Learned potentials relaxed some other structures of this formula and put them higher, and DFT didn't calculate them, so one may still be lower."]}, "run_times": {"this_property": ["r²SCAN single point with band energies, 5 runs (12 atoms, 36 k-points): from 5 s (bands at 320 k-points) to 21 s (bands at 262 k-points) on 16 vCPUs, summing to 46 s.", "r²SCAN single point with band energies (12 atoms, 36 k-points, bands at 1 k-point): 10 s on 4 vCPUs (Intel Xeon).", "BoltzTraP2, band interpolation and Boltzmann transport (12 atoms, 7 bands, 595 irreducible k-points): 7 s on 4 vCPUs (AMD EPYC).", "Together these used 13 vCPU-minutes."]}}